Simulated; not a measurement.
{"series": "On CuCl₂(001), one Cu atom takes one CH₃CN after another", "what_changes": "their number", "about": "These values are gathered from the members' own records, and the series may have further members that aren't given here. A pair of members is compared in the methods that have both. The methods disagree on it if two put it in opposite orders, each by more than any stated margin, and it's otherwise too close to tell if one is within that margin. Signs are counted likewise. A percentage is null where the mean size is within the margin. Agreement between methods doesn't show that they're right.", "quantities": [{"quantity": "the energy to take up the last ligand, in eV", "methods_and_checks": ["A model of a step in thermal atomic layer etching. Materials and reagents are varied systematically, so this pair needn't be a known or workable etch. Each value is the energy of its equation's right side less the left, so a large positive one is a very unfavourable step. What isn't in square brackets is a gas. Each gas is the one written molecule, though some would condense or form dimers, as those of Al and Ga do strongly. Plane-wave PAW DFT, with no zero-point terms. Learned potentials proposed the structures, r²SCAN+rVV10 converged them, and any other method is a single point on those. RPBE has no dispersion term, so can put a state that dispersion binds, as it does a large adsorbed molecule, far too high. This sort of step hasn't been checked against measurements on surfaces. With two or more ligands on the atom, one search alone can miss a far lower form. "], "members": [{"member": "1", "note": "[surface] + CH₃CN → [Cu with 1 CH₃CN]. In r²SCAN+rVV10 another spin of the surface lies within 0.3 eV, which the other methods didn't calculate and may prefer. With 1 CH₃CN, the Cu atom has moved 2.1 Å from its site, and is already partly removed. In r²SCAN+rVV10 the last CH₃CN's uptake costs energy. Only forms that hold it on this Cu atom were counted, so that state may be a forced one, whose energy includes the cost of opening the site, or a lower form was missed. The bonds that tie the atom to the surface fall from 4 to 3. By a learned potential, the surface with 1 CH₃CN on its Cu atom is metastable by about 0.3 eV. RPBE and rev-vdW-DF2 are less sure here. Its own record lists a doubt.", "r²SCAN+rVV10": 0.22, "HSE06-D3(BJ)": 0.48, "rev-vdW-DF2": -0.3, "RPBE": 0.31}, {"member": "2", "note": "[Cu with 1 CH₃CN] + CH₃CN → [Cu with 2 CH₃CN]. In r²SCAN+rVV10 another spin of the surface lies within 0.3 eV, which the other methods didn't calculate and may prefer. With 1 CH₃CN, the Cu atom has moved 2.1 Å from its site, and is already partly removed. In r²SCAN+rVV10 the first CH₃CN's uptake costs 0.22 eV. So the state with one may be a forced one, or have a lower form, which makes the second's uptake look stronger. With 2 CH₃CN, the Cu atom has moved 2.4 Å from its site, and is already partly removed. By a learned potential, the surface with 2 CH₃CN on its Cu atom is metastable by about 0.3 eV. HSE06-D3(BJ), RPBE and rev-vdW-DF2 are less sure here. Its own record lists a doubt.", "r²SCAN+rVV10": -0.68, "HSE06-D3(BJ)": -0.81, "rev-vdW-DF2": -0.56, "RPBE": 0.18}], "agreement": {"margin": 0.03, "all methods but RPBE": {"on_each_member's_sign": {"agree": 1, "disagree": 1}, "on_each_pair's_order": {"agree": 1, "disagree": 0}}, "all methods": {"on_each_member's_sign": {"agree": 0, "disagree": 2}, "on_each_pair's_order": {"agree": 1, "disagree": 0}}, "HSE06-D3(BJ) against r²SCAN+rVV10": {"on_each_member's_sign": {"agree": 2, "disagree": 0}, "on_each_pair's_order": {"agree": 1, "disagree": 0}, "mean_difference": 0.065, "mean_absolute_difference_as_percent_of_the_mean_size": 43.3, "mean_absolute_difference_in_changes_between_members_as_percent_of_their_mean_size": 43.3}, "rev-vdW-DF2 against r²SCAN+rVV10": {"on_each_member's_sign": {"agree": 1, "disagree": 1}, "on_each_pair's_order": {"agree": 1, "disagree": 0}, "mean_difference": -0.2, "mean_absolute_difference_as_percent_of_the_mean_size": 71.1, "mean_absolute_difference_in_changes_between_members_as_percent_of_their_mean_size": 71.1}, "RPBE against r²SCAN+rVV10": {"on_each_member's_sign": {"agree": 1, "disagree": 1}, "on_each_pair's_order": {"agree": 1, "disagree": 0}, "mean_difference": 0.475, "mean_absolute_difference_as_percent_of_the_mean_size": 105.6, "mean_absolute_difference_in_changes_between_members_as_percent_of_their_mean_size": 85.6}}}, {"quantity": "the energy for the atom to leave with its ligands, in eV", "methods_and_checks": ["A model of a step in thermal atomic layer etching. Materials and reagents are varied systematically, so this pair needn't be a known or workable etch. Each value is the energy of its equation's right side less the left, so a large positive one is a very unfavourable step. What isn't in square brackets is a gas. Each gas is the one written molecule, though some would condense or form dimers, as those of Al and Ga do strongly. Plane-wave PAW DFT, with no zero-point terms. Learned potentials proposed the structures, r²SCAN+rVV10 converged them, and any other method is a single point on those. RPBE has no dispersion term, so can put a state that dispersion binds, as it does a large adsorbed molecule, far too high. This sort of step hasn't been checked against measurements on surfaces. With two or more ligands on the atom, one search alone can miss a far lower form. "], "members": [{"member": "1", "note": "[Cu with 1 CH₃CN] → [vacancy] + CuCl₂(CH₃CN). In r²SCAN+rVV10 another spin of the surface lies within 0.3 eV, which the other methods didn't calculate and may prefer. With 1 CH₃CN, the Cu atom has moved 2.1 Å from its site, and is already partly removed. In r²SCAN+rVV10 the last CH₃CN's uptake costs energy. Only forms that hold it on this Cu atom were counted, so that state may be a forced one, whose energy includes the cost of opening the site, or a lower form was missed. The bonds that tie the atom to the surface fall from 4 to 3. By a learned potential, the surface with 1 CH₃CN on its Cu atom is metastable by about 0.3 eV. HSE06-D3(BJ), RPBE and rev-vdW-DF2 are less sure here. Its own record lists a doubt.", "r²SCAN+rVV10": 2.37, "HSE06-D3(BJ)": 2.25, "rev-vdW-DF2": 2.36, "RPBE": 0.43}, {"member": "2", "note": "[Cu with 2 CH₃CN] → [vacancy] + CuCl₂(CH₃CN)₂. With 2 CH₃CN, the Cu atom has moved 2.4 Å from its site, and is already partly removed. By a learned potential, the surface with 2 CH₃CN on its Cu atom is metastable by about 0.3 eV. HSE06-D3(BJ), RPBE and rev-vdW-DF2 are less sure here. Its own record lists a doubt.", "r²SCAN+rVV10": 2.57, "HSE06-D3(BJ)": 2.64, "rev-vdW-DF2": 2.57, "RPBE": 0.17}], "agreement": {"margin": 0.03, "all methods but RPBE": {"on_each_member's_sign": {"agree": 2, "disagree": 0}, "on_each_pair's_order": {"agree": 1, "disagree": 0}}, "all methods": {"on_each_member's_sign": {"agree": 2, "disagree": 0}, "on_each_pair's_order": {"agree": 0, "disagree": 1}}, "HSE06-D3(BJ) against r²SCAN+rVV10": {"on_each_member's_sign": {"agree": 2, "disagree": 0}, "on_each_pair's_order": {"agree": 1, "disagree": 0}, "mean_difference": -0.025, "mean_absolute_difference_as_percent_of_the_mean_size": 3.8, "mean_absolute_difference_in_changes_between_members_as_percent_of_their_mean_size": 95.0}, "rev-vdW-DF2 against r²SCAN+rVV10": {"on_each_member's_sign": {"agree": 2, "disagree": 0}, "on_each_pair's_order": {"agree": 1, "disagree": 0}, "mean_difference": -0.005, "mean_absolute_difference_as_percent_of_the_mean_size": 0.2, "mean_absolute_difference_in_changes_between_members_as_percent_of_their_mean_size": 5.0}, "RPBE against r²SCAN+rVV10": {"on_each_member's_sign": {"agree": 2, "disagree": 0}, "on_each_pair's_order": {"agree": 0, "disagree": 1}, "mean_difference": -2.17, "mean_absolute_difference_as_percent_of_the_mean_size": 87.9, "mean_absolute_difference_in_changes_between_members_as_percent_of_their_mean_size": 230.0}}}, {"quantity": "the energy of the whole removal from this site, in eV", "methods_and_checks": ["A model of a step in thermal atomic layer etching. Materials and reagents are varied systematically, so this pair needn't be a known or workable etch. Each value is the energy of its equation's right side less the left, so a large positive one is a very unfavourable step. What isn't in square brackets is a gas. Each gas is the one written molecule, though some would condense or form dimers, as those of Al and Ga do strongly. Plane-wave PAW DFT, with no zero-point terms. Learned potentials proposed the structures, r²SCAN+rVV10 converged them, and any other method is a single point on those. RPBE has no dispersion term, so can put a state that dispersion binds, as it does a large adsorbed molecule, far too high. This sort of step hasn't been checked against measurements on surfaces. With two or more ligands on the atom, one search alone can miss a far lower form. "], "members": [{"member": "1", "note": "[surface] + CH₃CN → [vacancy] + CuCl₂(CH₃CN). HSE06-D3(BJ), RPBE and rev-vdW-DF2 are less sure here. Its own record lists a doubt.", "r²SCAN+rVV10": 2.59, "HSE06-D3(BJ)": 2.73, "rev-vdW-DF2": 2.06, "RPBE": 0.74}, {"member": "2", "note": "[surface] + 2 CH₃CN → [vacancy] + CuCl₂(CH₃CN)₂. HSE06-D3(BJ), RPBE and rev-vdW-DF2 are less sure here. Its own record lists a doubt.", "r²SCAN+rVV10": 2.11, "HSE06-D3(BJ)": 2.31, "rev-vdW-DF2": 1.71, "RPBE": 0.66}], "agreement": {"margin": 0.03, "all methods but RPBE": {"on_each_member's_sign": {"agree": 2, "disagree": 0}, "on_each_pair's_order": {"agree": 1, "disagree": 0}}, "all methods": {"on_each_member's_sign": {"agree": 2, "disagree": 0}, "on_each_pair's_order": {"agree": 1, "disagree": 0}}, "HSE06-D3(BJ) against r²SCAN+rVV10": {"on_each_member's_sign": {"agree": 2, "disagree": 0}, "on_each_pair's_order": {"agree": 1, "disagree": 0}, "mean_difference": 0.17, "mean_absolute_difference_as_percent_of_the_mean_size": 7.2, "mean_absolute_difference_in_changes_between_members_as_percent_of_their_mean_size": 12.5}, "rev-vdW-DF2 against r²SCAN+rVV10": {"on_each_member's_sign": {"agree": 2, "disagree": 0}, "on_each_pair's_order": {"agree": 1, "disagree": 0}, "mean_difference": -0.465, "mean_absolute_difference_as_percent_of_the_mean_size": 19.8, "mean_absolute_difference_in_changes_between_members_as_percent_of_their_mean_size": 27.1}, "RPBE against r²SCAN+rVV10": {"on_each_member's_sign": {"agree": 2, "disagree": 0}, "on_each_pair's_order": {"agree": 1, "disagree": 0}, "mean_difference": -1.65, "mean_absolute_difference_as_percent_of_the_mean_size": 70.2, "mean_absolute_difference_in_changes_between_members_as_percent_of_their_mean_size": 83.3}}}, {"quantity": "the energy of the whole removal from the bulk crystal, in eV", "methods_and_checks": ["A model of a step in thermal atomic layer etching. Materials and reagents are varied systematically, so this pair needn't be a known or workable etch. Each value is the energy of its equation's right side less the left, so a large positive one is a very unfavourable step. What isn't in square brackets is a gas. Each gas is the one written molecule, though some would condense or form dimers, as those of Al and Ga do strongly. Plane-wave PAW DFT, with no zero-point terms. Learned potentials proposed the structures, r²SCAN+rVV10 converged them, and any other method is a single point on those. RPBE has no dispersion term, so can put a state that dispersion binds, as it does a large adsorbed molecule, far too high. This sort of step hasn't been checked against measurements on surfaces. With two or more ligands on the atom, one search alone can miss a far lower form. "], "members": [{"member": "1", "note": "[Cu's share of the crystal] + CH₃CN → CuCl₂(CH₃CN). Its own record lists a doubt.", "r²SCAN+rVV10": 1.04, "HSE06-D3(BJ)": 1.13, "rev-vdW-DF2": 0.84, "RPBE": 0.01}, {"member": "2", "note": "[Cu's share of the crystal] + 2 CH₃CN → CuCl₂(CH₃CN)₂. Its own record lists a doubt.", "r²SCAN+rVV10": 0.56, "HSE06-D3(BJ)": 0.72, "rev-vdW-DF2": 0.48, "RPBE": -0.07}], "agreement": {"margin": 0.03, "all methods but RPBE": {"on_each_member's_sign": {"agree": 2, "disagree": 0}, "on_each_pair's_order": {"agree": 1, "disagree": 0}}, "all methods": {"on_each_member's_sign": {"agree": 0, "disagree": 1, "too_close_to_tell": 1}, "on_each_pair's_order": {"agree": 1, "disagree": 0}}, "HSE06-D3(BJ) against r²SCAN+rVV10": {"on_each_member's_sign": {"agree": 2, "disagree": 0}, "on_each_pair's_order": {"agree": 1, "disagree": 0}, "mean_difference": 0.125, "mean_absolute_difference_as_percent_of_the_mean_size": 15.6, "mean_absolute_difference_in_changes_between_members_as_percent_of_their_mean_size": 14.6}, "rev-vdW-DF2 against r²SCAN+rVV10": {"on_each_member's_sign": {"agree": 2, "disagree": 0}, "on_each_pair's_order": {"agree": 1, "disagree": 0}, "mean_difference": -0.14, "mean_absolute_difference_as_percent_of_the_mean_size": 17.5, "mean_absolute_difference_in_changes_between_members_as_percent_of_their_mean_size": 25.0}, "RPBE against r²SCAN+rVV10": {"on_each_member's_sign": {"agree": 0, "disagree": 1, "too_close_to_tell": 1}, "on_each_pair's_order": {"agree": 1, "disagree": 0}, "mean_difference": -0.83, "mean_absolute_difference_as_percent_of_the_mean_size": 103.8, "mean_absolute_difference_in_changes_between_members_as_percent_of_their_mean_size": 83.3}}}]}